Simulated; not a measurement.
{"series": "Ordered monolayers: R = ethyl; bare Rh(111); 5.36 molecules per nm²", "what_changes": "the head", "about": "These values are gathered from the members' own records, and the series may have further members that aren't given here. A pair of members is compared in the methods that have both. The methods disagree on it if two put it in opposite orders, each by more than any stated margin, and it's otherwise too close to tell if one is within that margin. Signs are counted likewise. A percentage is null where the mean size is within the margin. Agreement between methods doesn't show that they're right.", "quantities": [{"quantity": "the energy of the equation, per molecule, in eV", "methods_and_checks": ["Plane-wave PAW DFT in VASP 6.6.1, at 0 K with no vibrations. rev-vdW-DF2 relaxed the structures, and r²SCAN+rVV10, optB88-vdW and BEEF-vdW are single points on those. These calculations missed our marks against measured monolayers, as their changes of work function are off by 69 to 87%, mostly too negative, and their energies are unchecked. A second, harder search of 55 random layers found a packing over 0.1 eV lower for 3 of them, by up to 0.3 eV (16%). It moved their changes of work function, which depend strongly on the packing, by about 0.14 eV (12%) on average, and by up to 1.6 eV."], "members": [{"member": "R–COOH → RCOO* + ½ H₂", "rev-vdW-DF2": -1.0, "r²SCAN+rVV10": -1.23, "optB88-vdW": -1.18, "BEEF-vdW": -0.58}, {"member": "R–SH → RS* + ½ H₂", "rev-vdW-DF2": -1.94, "r²SCAN+rVV10": -2.1, "optB88-vdW": -1.94, "BEEF-vdW": -1.52}], "agreement": {"margin": 0.1, "all methods": {"on_each_member's_sign": {"agree": 2, "disagree": 0}, "on_each_pair's_order": {"agree": 1, "disagree": 0}}, "r²SCAN+rVV10 against rev-vdW-DF2": {"on_each_member's_sign": {"agree": 2, "disagree": 0}, "on_each_pair's_order": {"agree": 1, "disagree": 0}, "mean_difference": -0.195, "mean_absolute_difference_as_percent_of_the_mean_size": 13.3, "mean_absolute_difference_in_changes_between_members_as_percent_of_their_mean_size": 7.4}, "optB88-vdW against rev-vdW-DF2": {"on_each_member's_sign": {"agree": 2, "disagree": 0}, "on_each_pair's_order": {"agree": 1, "disagree": 0}, "mean_difference": -0.09, "mean_absolute_difference_as_percent_of_the_mean_size": 6.1, "mean_absolute_difference_in_changes_between_members_as_percent_of_their_mean_size": 19.1}, "BEEF-vdW against rev-vdW-DF2": {"on_each_member's_sign": {"agree": 2, "disagree": 0}, "on_each_pair's_order": {"agree": 1, "disagree": 0}, "mean_difference": 0.42, "mean_absolute_difference_as_percent_of_the_mean_size": 28.6, "mean_absolute_difference_in_changes_between_members_as_percent_of_their_mean_size": 0.0}}}, {"quantity": "the change of work function, in eV", "methods_and_checks": ["Plane-wave PAW DFT in VASP 6.6.1, at 0 K with no vibrations. rev-vdW-DF2 relaxed the structures, and r²SCAN+rVV10, optB88-vdW and BEEF-vdW are single points on those. These calculations missed our marks against measured monolayers, as their changes of work function are off by 69 to 87%, mostly too negative, and their energies are unchecked. A second, harder search of 55 random layers found a packing over 0.1 eV lower for 3 of them, by up to 0.3 eV (16%). It moved their changes of work function, which depend strongly on the packing, by about 0.14 eV (12%) on average, and by up to 1.6 eV."], "members": [{"member": "R–COOH → RCOO* + ½ H₂", "rev-vdW-DF2": -1.71, "r²SCAN+rVV10": -1.63, "optB88-vdW": -1.65, "BEEF-vdW": -1.51}, {"member": "R–SH → RS* + ½ H₂", "rev-vdW-DF2": -1.87, "r²SCAN+rVV10": -1.82, "optB88-vdW": -1.82, "BEEF-vdW": -1.65}], "agreement": {"margin": 0.3, "all methods": {"on_each_member's_sign": {"agree": 2, "disagree": 0}, "on_each_pair's_order": {"agree": 0, "disagree": 0, "too_close_to_tell": 1}}, "r²SCAN+rVV10 against rev-vdW-DF2": {"on_each_member's_sign": {"agree": 2, "disagree": 0}, "on_each_pair's_order": {"agree": 0, "disagree": 0, "too_close_to_tell": 1}, "mean_difference": 0.065, "mean_absolute_difference_as_percent_of_the_mean_size": 3.6, "mean_absolute_difference_in_changes_between_members_as_percent_of_their_mean_size": null}, "optB88-vdW against rev-vdW-DF2": {"on_each_member's_sign": {"agree": 2, "disagree": 0}, "on_each_pair's_order": {"agree": 0, "disagree": 0, "too_close_to_tell": 1}, "mean_difference": 0.055, "mean_absolute_difference_as_percent_of_the_mean_size": 3.1, "mean_absolute_difference_in_changes_between_members_as_percent_of_their_mean_size": null}, "BEEF-vdW against rev-vdW-DF2": {"on_each_member's_sign": {"agree": 2, "disagree": 0}, "on_each_pair's_order": {"agree": 0, "disagree": 0, "too_close_to_tell": 1}, "mean_difference": 0.21, "mean_absolute_difference_as_percent_of_the_mean_size": 11.7, "mean_absolute_difference_in_changes_between_members_as_percent_of_their_mean_size": null}}}]}